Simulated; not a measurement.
{"series": "Wet etching by HF₂⁻, with 4 further water molecules: Si–OSiH₃, with F or OSiH₃ on the centre", "what_changes": "the number of OSiH₃ groups on the centre", "about": "These values are gathered from the members' own records, and the series may have further members that aren't given here. A pair of members is compared in the methods that have both. The methods disagree on it if two put it in opposite orders, each by more than any stated margin, and it's otherwise too close to tell if one is within that margin. Signs are counted likewise. A percentage is null where the mean size is within the margin. Agreement between methods doesn't show that they're right.", "quantities": [{"quantity": "the free-energy barrier at 25 °C, in kJ/mol, as the largest rise from the separate reactants, their complex or an intermediate", "methods_and_checks": ["Each cluster is a free molecule, whose name gives the bond that breaks after a dash, or as atoms 1 and 2 of its SMILES, and one step's rate isn't a film's etch rate. The functionals' values are def2-TZVPD single points by PySCF 2.15.1, in SMD water unless another continuum is named, on B3LYP-D4's structures, which a learned potential proposed, and with B3LYP-D4's vibrations. Any CCSD(T) is Psi4 1.11's DLPNO, with MP2's correction to the basis limit and ωB97M-V's solvation. The separate reactants are the cluster alone, and the etchant with its waters, each at 1 mol/L but for water, which is pure. Every method's barrier is along the path whose top is the lowest found by ωB97M-V, though it may start from a minimum beside that path, and every method's highest free energy is on that same path, which needn't be the lowest by the other methods. These calculations missed their check against measurements. ωB97M-V's barriers are 13 kJ/mol (17%) off on average for molecules in water, and order 49 of 53 clearly different pairs rightly, but its differences are about as far off as the measured ones are large. Against films' etch rates it's 27 kJ/mol (30%) off for Si, Ge and their compounds, and 44 (54%) too low for metals' oxides. It orders only 24 of 35 clear pairs of films rightly, and wrongly makes nitride faster than silica in dilute HF, and Ge slower than Si in H₂O₂."], "members": [{"member": "SiF₃–OSiH₃", "note": "Associative.", "ωB97M-V": 33.1, "PBE0-D3(BJ)": 37.5, "r²SCAN-D4": 31.0, "LC-ωPBE-D3(BJ)": 40.5, "ωB97M-V in C-PCM": 33.4}, {"member": "Si(OSiH₃)F₂–OSiH₃", "note": "Associative. Its record lists a doubt.", "ωB97M-V": 34.6, "PBE0-D3(BJ)": 39.0, "r²SCAN-D4": 25.6, "LC-ωPBE-D3(BJ)": 41.1, "ωB97M-V in C-PCM": 37.2}], "agreement": {"margin": 4.0, "all methods": {"on_each_member's_sign": {"agree": 2, "disagree": 0}, "on_each_pair's_order": {"agree": 0, "disagree": 0, "too_close_to_tell": 1}}, "PBE0-D3(BJ) against ωB97M-V": {"on_each_member's_sign": {"agree": 2, "disagree": 0}, "on_each_pair's_order": {"agree": 0, "disagree": 0, "too_close_to_tell": 1}, "mean_difference": 4.4, "mean_absolute_difference_as_percent_of_the_mean_size": 13.0, "mean_absolute_difference_in_changes_between_members_as_percent_of_their_mean_size": null}, "r²SCAN-D4 against ωB97M-V": {"on_each_member's_sign": {"agree": 2, "disagree": 0}, "on_each_pair's_order": {"agree": 0, "disagree": 0, "too_close_to_tell": 1}, "mean_difference": -5.55, "mean_absolute_difference_as_percent_of_the_mean_size": 16.4, "mean_absolute_difference_in_changes_between_members_as_percent_of_their_mean_size": null}, "LC-ωPBE-D3(BJ) against ωB97M-V": {"on_each_member's_sign": {"agree": 2, "disagree": 0}, "on_each_pair's_order": {"agree": 0, "disagree": 0, "too_close_to_tell": 1}, "mean_difference": 6.95, "mean_absolute_difference_as_percent_of_the_mean_size": 20.5, "mean_absolute_difference_in_changes_between_members_as_percent_of_their_mean_size": null}, "ωB97M-V in C-PCM against ωB97M-V": {"on_each_member's_sign": {"agree": 2, "disagree": 0}, "on_each_pair's_order": {"agree": 0, "disagree": 0, "too_close_to_tell": 1}, "mean_difference": 1.45, "mean_absolute_difference_as_percent_of_the_mean_size": 4.3, "mean_absolute_difference_in_changes_between_members_as_percent_of_their_mean_size": null}}}, {"quantity": "the path's highest free energy above the separate reactants at 25 °C, in kJ/mol", "methods_and_checks": ["Each cluster is a free molecule, whose name gives the bond that breaks after a dash, or as atoms 1 and 2 of its SMILES, and one step's rate isn't a film's etch rate. The functionals' values are def2-TZVPD single points by PySCF 2.15.1, in SMD water unless another continuum is named, on B3LYP-D4's structures, which a learned potential proposed, and with B3LYP-D4's vibrations. Any CCSD(T) is Psi4 1.11's DLPNO, with MP2's correction to the basis limit and ωB97M-V's solvation. The separate reactants are the cluster alone, and the etchant with its waters, each at 1 mol/L but for water, which is pure. Every method's barrier is along the path whose top is the lowest found by ωB97M-V, though it may start from a minimum beside that path, and every method's highest free energy is on that same path, which needn't be the lowest by the other methods. These calculations missed their check against measurements. ωB97M-V's barriers are 13 kJ/mol (17%) off on average for molecules in water, and order 49 of 53 clearly different pairs rightly, but its differences are about as far off as the measured ones are large. Against films' etch rates it's 27 kJ/mol (30%) off for Si, Ge and their compounds, and 44 (54%) too low for metals' oxides. It orders only 24 of 35 clear pairs of films rightly, and wrongly makes nitride faster than silica in dilute HF, and Ge slower than Si in H₂O₂."], "members": [{"member": "SiF₃–OSiH₃", "ωB97M-V": 33.1, "PBE0-D3(BJ)": 37.5, "r²SCAN-D4": 27.8, "LC-ωPBE-D3(BJ)": 40.5, "ωB97M-V in C-PCM": 33.4}, {"member": "Si(OSiH₃)F₂–OSiH₃", "ωB97M-V": 34.6, "PBE0-D3(BJ)": 39.0, "r²SCAN-D4": 25.6, "LC-ωPBE-D3(BJ)": 41.1, "ωB97M-V in C-PCM": 37.2}], "agreement": {"margin": 4.0, "all methods": {"on_each_member's_sign": {"agree": 2, "disagree": 0}, "on_each_pair's_order": {"agree": 0, "disagree": 0, "too_close_to_tell": 1}}, "PBE0-D3(BJ) against ωB97M-V": {"on_each_member's_sign": {"agree": 2, "disagree": 0}, "on_each_pair's_order": {"agree": 0, "disagree": 0, "too_close_to_tell": 1}, "mean_difference": 4.4, "mean_absolute_difference_as_percent_of_the_mean_size": 13.0, "mean_absolute_difference_in_changes_between_members_as_percent_of_their_mean_size": null}, "r²SCAN-D4 against ωB97M-V": {"on_each_member's_sign": {"agree": 2, "disagree": 0}, "on_each_pair's_order": {"agree": 0, "disagree": 0, "too_close_to_tell": 1}, "mean_difference": -7.15, "mean_absolute_difference_as_percent_of_the_mean_size": 21.1, "mean_absolute_difference_in_changes_between_members_as_percent_of_their_mean_size": null}, "LC-ωPBE-D3(BJ) against ωB97M-V": {"on_each_member's_sign": {"agree": 2, "disagree": 0}, "on_each_pair's_order": {"agree": 0, "disagree": 0, "too_close_to_tell": 1}, "mean_difference": 6.95, "mean_absolute_difference_as_percent_of_the_mean_size": 20.5, "mean_absolute_difference_in_changes_between_members_as_percent_of_their_mean_size": null}, "ωB97M-V in C-PCM against ωB97M-V": {"on_each_member's_sign": {"agree": 2, "disagree": 0}, "on_each_pair's_order": {"agree": 0, "disagree": 0, "too_close_to_tell": 1}, "mean_difference": 1.45, "mean_absolute_difference_as_percent_of_the_mean_size": 4.3, "mean_absolute_difference_in_changes_between_members_as_percent_of_their_mean_size": null}}}]}